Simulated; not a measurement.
{"material": "P2₁2₁2₁ Ag₂SiO₃(001) on P-42₁m AgYTe₂(100)", "family": "junctions of semiconductors and insulators", "design": {"substrate": "AgYTe2", "film": "Ag2SiO3", "fit": 1}, "method": "One abrupt interface between two stoichiometric slabs in vacuum, at 0 K, with the film strained to the substrate. Indices are on the axes of each space group's standard setting. Each crystal was relaxed beforehand in r²SCAN+rVV10 in VASP. The learned potential PET-MAD ranked its faces and endings, and with D3 chose the arrangement, and but for magnetic metals and some other magnets set the film's thinning and inner displacements and each slab's far face, which DFT holds as they are. r²SCAN+rVV10 in our DFT code (PAW, 480 eV, dipole correction) relaxed up to 6 Å on each side of the interface, and the same atoms of each slab alone, for up to three pairs of endings. The values are those of the pair with the highest work of separation less the cost of its two cuts, which is the potential's less what the bare slabs gain in DFT. Band edges are those of the unstrained bulk crystals in HSE06, plus any spin–orbit shift from r²SCAN in VASP, lined up by the atoms' potentials in each slab's middle, and followed to the interface along any field there.", "check_against_measurements": {"summary": "The valence offsets were compared with published measurements on 103 pairs, whatever face was measured, and the conduction offsets on 40, many of them derived from measured gaps. They were 0.91 and 0.93 eV off (root mean square). Half of the valence offsets were within 0.38 eV, but 19 missed by over 1 eV, and the worst by 3.9 eV. Sorted afterwards, those with a face that is said to be made neutral by a partly filled plane, or with a warning of a field, did no better than predicting no change, and those with a gap of over 6 eV were about 1.2 eV off. The work and the dipole are unchecked. About a fifth of the library was added after this comparison: most of its magnets, ordered alloys and semimetals, every crystal of over 24 atoms, and those with Pr, Nd or a noble gas.", "properties": {"valence offset": {"bar": "missed, with a mean error in a change of 0.92 eV, against a bar of 0.35 and 1.76 for predicting no change", "least_change_taken_as_resolved": "0.95 eV"}, "conduction offset": {"bar": "missed, with a mean error in a change of 0.70 eV, against a bar of 0.35 and 1.42 for predicting no change", "least_change_taken_as_resolved": "0.95 eV"}}}, "warnings": ["Nothing tests how far the two crystals would react in time, or whether this interface could be grown. Other faces, endings or oxygen contents can give very different values."], "caution": "Some of these results are doubtful; see the notes after them.", "substrate": {"formula": "AgYTe2", "space_group": "P-42_1m", "lattice_lengths_A": [7.124, 7.124, 4.634], "face": "(100)", "cells_in_the_ending": 1, "outer_planes_before_relaxing": "Te, AgY at 1.4 Å, Te at 2.9 Å", "on_the_relaxed_bare_face": "each element's outermost atom lies at a depth of 0.0 Å for Te, 1.6 Å for Y and 2.1 Å for Ag", "hse06_gap_eV": 1.44, "r2scan_rvv10_gap_without_spin_orbit_coupling_eV": 1.08, "spin_orbit_coupling_included": true, "bare_ionisation_energy_eV": 5.85, "bare_electron_affinity_eV": 4.41}, "film": {"formula": "Ag2SiO3", "space_group": "P2_12_12_1", "lattice_lengths_A": [4.551, 6.998, 9.953], "face": "(001)", "cells_in_the_ending": 1, "outer_planes_before_relaxing": "Ag, O at 0.7 Å, Ag at 1.6 Å, SiO₂ at 2.3 Å", "on_the_relaxed_bare_face": "each element's outermost atom lies at a depth of 0.0 Å for Ag, 0.3 Å for O and 1.9 Å for Si", "note": "The lattice lengths are the unstrained crystal's, and the bare levels the strained film's.", "hse06_gap_eV": 2.02, "r2scan_rvv10_gap_without_spin_orbit_coupling_eV": 0.99, "spin_orbit_coupling_included": true, "bare_ionisation_energy_eV": 6.1, "bare_electron_affinity_eV": 4.08}, "fit": "1 cell of Ag₂SiO₃(001) on 1 of AgYTe₂(100), with [100] along [001], in 33.0 Å² and 88 atoms; the film is strained by +1.8% and +1.8% in the plane and −2.9% along its normal", "values": {"valence_offset_eV": -0.25, "conduction_offset_eV": 0.33, "work_of_separation_J_per_m2": 1.95, "shortest_distance_across_A": 2.11, "interface_dipole_eV": 0.0, "alignment": "straddling (type I), with the lower conduction edge in AgYTe₂ and the higher valence edge in AgYTe₂"}, "standard_errors": {}, "definitions": {"valence_offset_eV": "The film's valence edge less the substrate's.", "conduction_offset_eV": "The film's conduction edge less the substrate's.", "work_of_separation_J_per_m2": "The energy to part the interface into two relaxed slabs, with the film still strained.", "shortest_distance_across_A": "The shortest distance between an atom of the substrate and one of the film.", "interface_dipole_eV": "How far joining raises the film's levels against the substrate's, from where a common vacuum level puts them."}, "search": ["the learned potential PET-MAD, with D3's dispersion, relaxed 32 placings, and has a work of separation of 1.95 J/m² for this one", "AgYTe₂ ends, before relaxing and in one cell of its face, in Te, AgY at 1.4 Å, Te at 2.9 Å", "Ag₂SiO₃ ends, before relaxing and in one cell of its face, in Ag, O at 0.7 Å, Ag at 1.6 Å, SiO₂ at 2.3 Å", "Ag₂SiO₃ is chiral, and the search may have laid it in either hand"], "other_endings": [], "bonding": "shortest distance across 2.11 Å (O–Y, the film's atom first); contacts within 1.17 times their covalent radii and 0.7 Å of both atoms' shortest: O–Y 3.0 per nm² at 2.11 Å, Ag–Te 12.1 per nm² at 2.69–3.25 Å, Ag–Ag 6.1 per nm² at 2.82–3.08 Å", "structure": {"cell_A": [[4.634, 0.0, 0.0], [0.0, 7.124, 0.0], [0.0, 0.0, 64.0]], "symbols": "Te Ag Y Te Te Ag Y Te Te Ag Y Te Te Ag Y Te Te Ag Y Te Te Ag Y Te Te Ag Y Te Ag O Ag Si O O O O Si Ag O Ag Ag O Ag Si O O O O Si Ag O Ag Ag O Ag Si O O O O Si Ag O Ag Ag O Ag Si O O O O Si Ag O Ag Ag O Ag Si O O O O Si Ag O Ag", "substrate_atoms": 28, "positions_from_the_learned_potential_A": [[3.52, 2.34, 7.36], [3.8, 0.66, 9.48], [1.19, 3.38, 8.95], [3.51, 5.1, 10.29], [1.3, 1.52, 11.25], [4.59, 3.66, 12.61], [3.66, 7.07, 12.61], [1.32, 5.68, 14.04], [3.31, 2.12, 14.72], [0.0, 0.0, 16.16], [0.94, 3.56, 16.16], [3.31, 5.0, 17.6], [1.32, 1.44, 18.28], [0.0, 3.56, 19.72], [3.7, 0.0, 19.72], [1.32, 5.68, 21.16], [3.31, 2.12, 21.84], [0.0, 0.0, 23.28], [0.94, 3.56, 23.28], [3.31, 5.0, 24.72], [1.32, 1.44, 25.4], [0.01, 3.53, 26.79], [3.69, 7.12, 26.82], [1.37, 5.58, 28.19], [3.37, 2.16, 29.05], [4.52, 6.95, 30.06], [1.02, 3.58, 30.62], [3.35, 5.21, 31.89], [0.86, 1.03, 56.64], [3.32, 1.16, 56.36], [3.22, 5.07, 54.27], [2.92, 1.06, 54.81], [1.88, 2.3, 54.46], [2.11, 6.81, 54.51], [4.62, 3.82, 53.39], [4.19, 1.21, 53.76], [0.66, 2.38, 53.37], [0.85, 6.11, 52.84], [1.29, 2.09, 51.89], [2.75, 3.94, 51.69], [2.7, 0.47, 51.31], [4.06, 5.83, 51.15], [4.59, 2.41, 50.17], [0.15, 5.91, 49.69], [1.3, 4.73, 49.58], [0.8, 0.22, 49.43], [3.12, 2.97, 48.73], [3.61, 5.58, 48.57], [2.46, 4.4, 48.46], [2.27, 0.77, 47.99], [1.76, 4.49, 46.99], [0.31, 2.73, 46.95], [0.51, 6.28, 46.37], [3.7, 0.93, 46.33], [3.19, 4.33, 45.34], [3.0, 0.83, 44.86], [1.85, 2.02, 44.75], [2.34, 6.53, 44.6], [0.02, 3.78, 43.89], [4.16, 1.16, 43.74], [0.68, 2.35, 43.63], [0.87, 5.97, 43.15], [1.39, 2.25, 42.16], [2.82, 4.02, 42.11], [2.64, 0.46, 41.55], [4.07, 5.82, 41.49], [4.59, 2.41, 40.51], [0.15, 5.91, 40.03], [1.3, 4.73, 39.91], [0.8, 0.22, 39.76], [3.12, 2.97, 39.06], [3.61, 5.58, 38.9], [2.46, 4.4, 38.79], [2.27, 0.77, 38.32], [1.75, 4.48, 37.34], [0.36, 2.71, 37.21], [0.52, 6.31, 36.7], [3.7, 0.96, 36.63], [3.19, 4.31, 35.69], [3.05, 0.78, 35.15], [1.96, 1.98, 34.86], [2.35, 6.48, 34.98], [0.12, 3.72, 34.37], [4.24, 1.06, 34.03], [0.67, 2.31, 33.92], [0.88, 5.77, 33.47], [1.13, 2.33, 32.33], [2.3, 0.55, 31.69]], "relaxed_positions_A": [[3.52, 2.34, 7.36], [3.8, 0.66, 9.48], [1.19, 3.38, 8.95], [3.51, 5.1, 10.29], [1.3, 1.52, 11.25], [4.59, 3.66, 12.61], [3.66, 7.07, 12.61], [1.32, 5.68, 14.04], [3.31, 2.12, 14.72], [0.0, 0.0, 16.16], [0.94, 3.56, 16.16], [3.31, 5.0, 17.6], [1.32, 1.44, 18.28], [0.0, 3.56, 19.72], [3.7, 0.0, 19.72], [1.32, 5.68, 21.16], [3.31, 2.12, 21.84], [0.0, 0.0, 23.28], [0.94, 3.56, 23.28], [3.31, 5.0, 24.72], [1.32, 1.44, 25.4], [-0.02, 3.51, 26.8], [3.7, 7.12, 26.85], [1.36, 5.57, 28.19], [3.36, 2.14, 29.08], [4.46, 6.91, 30.05], [1.02, 3.59, 30.67], [3.35, 5.2, 31.92], [0.85, 1.03, 56.64], [3.31, 1.16, 56.37], [3.22, 5.07, 54.28], [2.92, 1.06, 54.81], [1.88, 2.3, 54.46], [2.1, 6.81, 54.52], [4.61, 3.82, 53.4], [4.18, 1.21, 53.76], [0.65, 2.38, 53.37], [0.84, 6.11, 52.84], [1.29, 2.09, 51.89], [2.74, 3.94, 51.7], [2.69, 0.47, 51.32], [4.06, 5.83, 51.15], [4.58, 2.41, 50.18], [0.14, 5.91, 49.7], [1.29, 4.73, 49.58], [0.8, 0.22, 49.43], [3.12, 2.96, 48.73], [3.61, 5.58, 48.57], [2.46, 4.39, 48.46], [2.27, 0.77, 47.99], [1.75, 4.49, 46.99], [0.31, 2.72, 46.95], [0.5, 6.28, 46.37], [3.69, 0.93, 46.33], [3.18, 4.33, 45.34], [2.99, 0.83, 44.87], [1.84, 2.02, 44.75], [2.33, 6.53, 44.6], [0.01, 3.78, 43.89], [4.16, 1.16, 43.74], [0.67, 2.35, 43.63], [0.86, 5.97, 43.15], [1.38, 2.25, 42.16], [2.82, 4.02, 42.11], [2.63, 0.46, 41.55], [4.07, 5.82, 41.5], [4.58, 2.41, 40.51], [0.14, 5.91, 40.03], [1.29, 4.73, 39.92], [0.8, 0.22, 39.76], [3.12, 2.96, 39.06], [3.61, 5.58, 38.9], [2.46, 4.39, 38.79], [2.27, 0.77, 38.32], [1.74, 4.47, 37.34], [0.33, 2.72, 37.26], [0.52, 6.29, 36.72], [3.71, 0.96, 36.66], [3.2, 4.32, 35.69], [3.05, 0.78, 35.18], [1.97, 1.97, 34.88], [2.35, 6.48, 35.02], [0.12, 3.71, 34.36], [4.24, 1.04, 34.06], [0.68, 2.29, 33.94], [0.9, 5.76, 33.49], [1.13, 2.31, 32.34], [2.31, 0.55, 31.71]], "largest_force_eV_per_A": 0.047}, "notes_on_the_results": {"warnings": ["Alone, the slab of Ag₂SiO₃ has rearranged, moving an atom of Ag by 1.8 Å. Its bare levels are that slab's, and the work is measured against it."]}, "run_times": ["structure search with the learned potential PET-MAD and D3 (88 atoms): 285 s on 16 vCPUs (AMD EPYC).", "r²SCAN+rVV10 potentials and edges of a bulk crystal in our DFT code, 2 runs (8 to 24 atoms): 6 to 16 s each on 16 vCPUs (AMD EPYC).", "HSE06 band edges of a bulk crystal in our DFT code (8 atoms): 19 s on 16 vCPUs (AMD EPYC).", "HSE06 band edges of a bulk crystal in our DFT code (24 atoms): 9 s on 60 vCPUs (AMD EPYC).", "r²SCAN+rVV10 relaxation of a slab in our DFT code, 3 runs (28 to 88 atoms): 37 to 216 s each on 16 vCPUs (AMD EPYC, Intel Xeon).", "r²SCAN+rVV10 single point of a slab in our DFT code, 3 runs (28 to 88 atoms): 37 to 303 s each on 16 vCPUs (Intel Xeon)."]}